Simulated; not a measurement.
{"reaction": "Ir(acac)(CO)2 + CH3SH → Ir(CH3S)(CO)2 + Hacac", "what": "Protolysis in the gas: the CH3S of CH3SH takes the place of acac on Ir, and that leaves with its H.", "abbreviations": {"Hacac": "acetylacetone (enol), C5H8O2", "acac": "acetylacetonate, C5H7O2"}, "about": "One reaction of two uncharged molecules in the gas. The first is a precursor for atomic layer or chemical vapour deposition, a fragment of one or the product of its earlier exchanges, and the other a co-reactant, etchant, by-product or radical that it may meet. Such reactions run where doses overlap, and are only analogues of those on a surface. The reaction was listed by rule, so the same pair may react faster in another way, and its molecules may never have been made. Each is taken as a monomer, though some, such as BH3 and many of Al's, dimerise. Formulas show which atoms are joined, and no multiple bonds.", "method": {"program": "PySCF 2.15.1, in Gaussian basis sets with density fitting. Elements beyond Kr have scalar-relativistic core potentials, and lighter ones no relativity.", "search": "The learned potential OrbMol-v2 searched each molecule's shapes, conformers and spins. It sought the path from random guesses with the bonds half made, and by drawing the free molecules together, and followed each saddle down on both sides. Isomers of one complex are taken to interconvert freely.", "structures": "The lowest few forms of each molecule and the lowest path's saddles were relaxed in ωB97X-D3(BJ), in def2-TZVP with def2-SVP on C and H. So were that path's intermediates, and the reactants' complex and the deepest one where the potential binds them by over 34 kJ/mol, in one whole spin. That functional also gave the harmonic vibrations (by finite differences), the dipoles, the Mayer bond orders and the Hirshfeld charges, whose free atoms are spherical, spin-restricted Hartree–Fock ones.", "energies": "Single points on those structures in def2-TZVPD, with no counterpoise correction. ωB97M-V is the main method, and each molecule has the spin that is lowest in it. Open shells are unrestricted, and so is a singlet saddle, pair's complex or molecule with a partly filled d shell, where ωB97X-D3(BJ) finds that lower. Those states were tested for stability only in that functional, from which the others start. The d⁰ molecules of Cr, Ru and Os were tested too, unless a doubt says otherwise, but are taken as open shells only where all four functionals prefer that by 8 kJ/mol or more, since exact exchange favours it. Other singlet molecules are restricted and untested. r²SCAN has no exact exchange, and usually puts barriers too low. Spin–orbit coupling is left out, but for the levels of free O, OH and halogen atoms, which are from separate first-order PBE0 runs in our DFT code.", "thermal_terms": "Ideal gases at 1 bar, of rigid rotors with unscaled harmonic vibrations, each in one conformer. The entropy of modes under about 100 cm⁻¹ is damped by Grimme's formula. All the methods share these terms.", "rates": "Transition-state theory from the free reactants over each saddle, with Eckart's tunnelling. That is in series with their meeting, as hard spheres 5 Å across, and with the products' parting, by detailed balance with such a meeting (or for a single product, with its falling apart at kT/h). They're forward rates, in the limit of high pressure, with any complex in a steady state. An error of 10 kJ/mol changes one eightfold at 300 °C. The shared entropies' error can be tenfold too, and isn't in the spread."}, "known_errors": ["Against measurements on small molecules, ωB97M-V missed three of our five marks. Its reaction enthalpies are off by 7 kJ/mol on average (8%) in 27 cases with no transition metal, which passed, and by 20 (24%) in 14 with one, which missed. Its 16 rates of abstraction are off threefold on average, which passed. Its 12 other rates are off twentyfold, and their changes between like cases by 106%, which missed. The worst are its only two of transition metals: Ti(NMe2)4 with NH3 is ten million times too slow, for no known reason, and Fe(CO)4 with H2, which changes spin, 20,000 times too fast. Its 20 activation energies are off by 7 kJ/mol (42%), which missed. In that order CCSD(T), which lacks that Ti case, is off by 6%, 16%, elevenfold, eightfold and 21%. Four more cases have no calculated rate. Nearly all the rates are of silanes and germanes, and none is of Mo, W, Ru, Rh or Ir, nor of an exchange between centres, a silylation, an addition to an oxo or a transfer of O.", "In 47 random cases with a rate, most of them small, a separate search from other random starts gave one over ten times higher in 1 (2%), by 300,000 times, and over ten times lower in 2.", "DFT refines only the potential's lowest saddle for a stage, unless that fails. "], "molecules": {"Ir(acac)(CO)2": {"spin": "singlet", "reacting_bonds": ["Ir–O 2.04 Å, order 0.47; summed over that group's 2 donor atoms, 0.94"], "charges_e": ["Ir +0.09"], "dipole_D": 4.24, "symmetry_number": 2}, "CH3SH": {"spin": "singlet", "reacting_bonds": ["H–S 1.34 Å, order 0.98"], "dipole_D": 1.59, "symmetry_number": 1}, "Ir(CH3S)(CO)2": {"spin": "singlet", "reacting_bonds": ["Ir–S 2.28 Å, order 0.85"], "charges_e": ["Ir -0.00"], "dipole_D": 2.62, "symmetry_number": 1}, "Hacac": {"spin": "singlet", "reacting_bonds": ["H–O 1.01 Å, order 0.86"], "dipole_D": 3.23, "symmetry_number": 1}}, "reaction_enthalpy_at_298_K_kJ_mol": {"ωB97M-V": 98.5, "PW6B95-D3(BJ)": 93.8, "PBE0-D3(BJ)": 88.9, "r²SCAN-D4": 100.0, "range": "11.1 kJ/mol, 12% of their mean size", "signs": "agree"}, "of_which_zero_point_kJ_mol": 4.0, "reaction_entropy_at_298_K_J_mol_K": 20.6, "ωB97M-V_reaction_free_energy_at_1_bar_kJ_mol": {"100 °C": 90.6, "200 °C": 88.2, "300 °C": 85.9, "400 °C": 83.6}, "paths": [{"whole_spin": "singlet", "tries": 152, "path": "The lowest found. A lower one may exist.", "stages": [{"saddle_between": "the reactants' complex and the products' complex, by descents on the potential, whose saddle is like this one", "imaginary_mode_cm-1": "847i", "enthalpy_over_the_free_reactants_at_298_K_kJ_mol": {"ωB97M-V": 29.9, "PW6B95-D3(BJ)": 28.7, "PBE0-D3(BJ)": 12.9, "r²SCAN-D4": 14.3, "range": "17.0 kJ/mol, 79% of their mean size", "signs": "agree"}, "of_which_zero_point_kJ_mol": -5.0, "entropy_at_298_K_J_mol_K": -159.9, "parting": ["Ir–O 2.05 Å, order 0.39", "H–S 1.57 Å, order 0.61"], "forming": ["Ir–S 2.39 Å, order 0.64", "H–O 1.30 Å, order 0.34"], "charge_on_the_first_reactants_atoms_e": -0.11, "structure_Å": "Ir 0.00 0.00 0.00; C 0.35 -5.79 1.71; H -0.67 -6.21 1.79; H 0.85 -6.30 0.88; H 0.89 -5.98 2.65; C 0.23 -4.31 1.39; O -0.33 -4.06 0.29; C 0.76 -3.38 2.33; H 1.34 -3.79 3.15; C 0.61 -2.00 2.25; C 1.40 -1.10 3.17; H 2.18 -0.59 2.59; H 0.74 -0.33 3.59; H 1.88 -1.66 3.99; O -0.20 -1.47 1.42; C 0.11 1.12 -1.45; O 0.18 1.80 -2.37; C 0.62 1.35 1.13; O 0.99 2.19 1.82; C -2.58 -1.75 -0.90; H -3.05 -0.86 -1.33; H -3.06 -2.65 -1.31; H -2.68 -1.74 0.19; S -0.82 -1.79 -1.36; H -0.46 -2.93 -0.35"}], "lowest_complexes_found": [{"what": "the products' complex", "enthalpy_over_the_free_reactants_at_298_K_kJ_mol": {"ωB97M-V": -6.5, "PW6B95-D3(BJ)": -6.5, "PBE0-D3(BJ)": -16.0, "r²SCAN-D4": -12.3, "range": "9.5 kJ/mol, 92% of their mean size", "signs": "agree"}, "entropy_at_298_K_J_mol_K": -152.8, "parting": ["Ir–O 2.13 Å, order 0.27", "H–S 3.86 Å, order 0.00"], "forming": ["Ir–S 2.32 Å, order 0.88", "H–O 0.99 Å, order 0.91"], "charge_on_the_first_reactants_atoms_e": 0.07}]}], "rates": {"°C": [100, 200, 300, 400], "log10_rate_constant_cm3_per_molecule_and_s": {"ωB97M-V": [-22.3, -19.3, -17.6, -16.9], "PW6B95-D3(BJ)": [-21.6, -18.8, -17.4, -16.7], "PBE0-D3(BJ)": [-20.9, -18.2, -16.5, -15.7], "r²SCAN-D4": [-22.5, -19.5, -17.5, -16.2], "range": [1.6, 1.3, 1.1, 1.2]}, "ωB97M-V_log10_chance_per_collision": [-12.8, -9.9, -8.3, -7.5], "ωB97M-V_limited_at_300_°C_by": "the products' parting, so this is only a ceiling, and the need to line up can make the real rate far lower", "ωB97M-V_tunnelling_factor_at_the_highest_saddle": [1.0, 1.0, 1.0, 1.0]}, "doubts": ["Some of these results are doubtful; see the notes after them."], "notes_on_the_results": {"doubts": ["On the potential the singlet saddle's descent towards the reactants stops in a strained form, about 29 kJ/mol over them. The way between the two wasn't sought, so the barrier may be higher."]}, "run_times": ["search over shapes, conformers and spins, with the learned potential OrbMol-v2, 4 runs (6 to 19 atoms): 18 to 107 s each on 4 vCPUs (AMD EPYC).", "ωB97X-D3(BJ) relaxations and vibrations, and single points in four functionals, in PySCF (19 atoms): 1,615 s on 16 vCPUs (AMD EPYC).", "ωB97X-D3(BJ) relaxations and vibrations, and single points in four functionals, in PySCF (6 atoms): 39 s on 4 vCPUs (AMD EPYC).", "ωB97X-D3(BJ) relaxations and vibrations, and single points in four functionals, in PySCF, 2 runs (10 to 15 atoms): 399 to 1,158 s each on 8 vCPUs (AMD EPYC, Intel Xeon).", "search for a reaction's path, with the learned potential OrbMol-v2, 2 runs (25 atoms): 921 to 1,461 s each on 16 vCPUs (AMD EPYC).", "ωB97X-D3(BJ) saddle search and vibrations, and single points in four functionals, in PySCF (25 atoms): 3,483 s on 16 vCPUs (Intel Xeon).", "ωB97X-D3(BJ) relaxation of a complex, its vibrations, and single points in four functionals, in PySCF (25 atoms): 5,365 s on 16 vCPUs (AMD EPYC)."]}